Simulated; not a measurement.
{"formula": "RaTe2", "space_group": "C2/c", "property": "orbital make-up of the electronic states", "method": {"name": "r²SCAN+rVV10, with Löwdin's projections of the states", "program": "our DFT code", "known_error": "In our tests on 61 crystals, our DFT code and VASP agreed within 0.05 eV on a centre and 1 point on a share nine times in ten, but another choice of orbitals often changes a share by 10 to 60% of itself, and typically moves a centre by 0.1 eV, or by 0.3 for an early metal's d and 0.7 for a metal's p."}, "notes": ["Our DFT code projects the states on free atoms' orbitals, made orthogonal by Löwdin's method, and our own script averages over energy, so counts and shares are approximate.", "A shell's centre is the mean energy of the middle 80% of its filled states, over all its element's atoms, and its marks are the means around their 10% and 90% points. Its count includes its share of the bonds, so a formally empty shell has one too.", "Energies are from the valence-band top, and states are counted down to −17 eV. A shell may have gaps between its marks, so its centre is a mean and needn't be a level. Weight in a distant band can pull a mark far out, and the centre too.", "The shares of the highest filled and the lowest empty state are means over any states that are degenerate with them. Those within 0.3 eV can differ, since a flatter band nearby can outweigh that state.", "The rest of the states lies in shells that aren't named, such as most elements' outer s, or in no orbital, as between the atoms. Most metals' empty p shells aren't projected on, so their neighbours' counts and shares take in part of that weight.", "The empty d shell of Ra is projected on for the shares, and not for the counts.", "The d shell of Ra is wide enough to take in part of the neighbours' states, so its weight in the filled states can be too high.", "These states are calculated without spin–orbit coupling, which would split Te 5p.", "The remaining notes are on the crystal's structure and ground state.", "Nearly all the compounds of Ra from which the hull is built are copies of like elements' compounds, so a missing competing phase is likelier than usual.", "Without spin–orbit coupling, a narrow gap in r²SCAN+rVV10 of a compound of Sb, Te, Hg or Tl can be too wide as well as too narrow.", "With spin–orbit coupling a gap in r²SCAN+rVV10 is usually too narrow, so it needn't be nearer the real one than the gap without."], "structure": {"cell": {"a": 10.875, "b": 5.334, "c": 10.07, "beta": 117.46}, "sites": [["Ra", "4e", 0, 0.1153, 0.25], ["Te", "8f", 0.1538, 0.3851, 0.0314]], "relaxed_in": "r²SCAN+rVV10", "starting_structure": "a guess, made by putting other elements into another crystal's structure, with its cell estimated from like compounds, by learned potentials and a fit to DFT's volumes"}, "values": {"filled_shells": {"Te 5s": {"electrons_per_atom": 1.9, "centre_eV": -10.3, "lower_mark_eV": -12.2, "upper_mark_eV": -8.1}, "Te 5p": {"electrons_per_atom": 4.8, "centre_eV": -1.73, "lower_mark_eV": -4.3, "upper_mark_eV": -0.4}}, "shares_within_0.3_eV_of_the_valence_band_top_percent": {"Te 5p": 88, "Ra 6d": 9, "the rest": 2}, "shares_within_0.3_eV_of_the_conduction_band_bottom_percent": {"Te 5p": 79, "Te 5s": 10, "Ra 6d": 8, "the rest": 4}, "shares_of_the_highest_filled_state_percent": {"Te 5p": 88, "Ra 6d": 11, "the rest": 1}, "shares_of_the_lowest_empty_state_percent": {"Te 5p": 75, "Ra 6d": 11, "Te 5s": 10, "the rest": 3}}, "ground_state": {"method": "r²SCAN+rVV10", "program": "our DFT code", "energy_above_hull_meV_per_atom": 31, "magnetic_order": "none"}, "notes_on_the_results": {"notes": ["The remaining notes are on the crystal's structure and ground state.", "Another structure of this formula, one built by analogy with a form of BaTe₂, in space group I4/mcm, lies 22 meV per atom below the crystal."]}, "run_times": {"this_property": ["Our DFT code, r²SCAN+rVV10 single point with density of states, 2 runs (6 atoms, 6×6×6 k-mesh, 12×12×12 k-mesh for the density of states): 69 to 99 s each on 16 vCPUs (Intel Xeon).", "Of these, the runs added for the analysis of the shells (methods run: r²SCAN+rVV10) used 26 vCPU-minutes.", "Of these, the runs added for the analysis of the band edges (methods run: r²SCAN+rVV10) used 18 vCPU-minutes.", "A calculation may also rest on runs that weren't added for it."]}}